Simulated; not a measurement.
{"formula": "GeTa2Te4", "space_group": "P2_1/c", "property": "Bader charges", "method": {"name": "r²SCAN+rVV10, with Bader's analysis of the density", "program": "our DFT code", "known_error": "In our tests on over 100 crystals, our DFT code's and VASP's mean charges of an element differed by 0.01 e in the median, and by about 0.3 e at most, in perchlorates, where our DFT code's match a calculation with all the electrons."}, "notes": ["A Bader charge is not an oxidation state: in a salt it's usually smaller, and in an alloy it also counts how the atoms share the space.", "Our own script averages the atoms' charges, and gives any maximum of the density on a bond between two like atoms of a non-metal or metalloid to those atoms.", "Electrons between the atoms, as in an electride, count as an atom's unless the density has a maximum there.", "The values leave out spin–orbit coupling."], "caution": "The crystal's structure or ground state is in some doubt; see the notes after the results.", "values": {"mean_charges_e": {"Ge": -0.24, "Ta": 1.18, "Te": -0.53}, "mean_basin_volumes_Å3": {"Ge": 17.7, "Ta": 15.0, "Te": 34.2}}, "structure": {"cell": {"a": 6.471, "b": 7.904, "c": 15.128, "beta": 107.49}, "sites": [["Ge", "4e", 0.25, 0.1251, 0.2504], ["Ta", "4e", 0.1439, 0.0335, 0.7497], ["Ta", "4e", 0.3562, 0.7164, 0.75], ["Te", "4e", 0.0567, 0.2426, 0.3815], ["Te", "4e", 0.127, 0.7405, 0.3812], ["Te", "4e", 0.373, 0.5089, 0.1184], ["Te", "4e", 0.4423, 0.0088, 0.119]], "relaxed_in": "r²SCAN+rVV10", "starting_structure": "a guess, made by putting other elements into another crystal's structure, and relaxing or resizing it with learned potentials"}, "ground_state": {"method": "r²SCAN+rVV10", "program": "our DFT code", "energy_above_hull_meV_per_atom": 0, "magnetic_order": "none"}, "notes_on_the_results": {"notes": ["The remaining notes are on the crystal's structure and ground state.", "The ground state's bands, in r²SCAN+rVV10, touch or overlap only slightly, and that functional can close a real gap."]}, "run_times": {"this_property": ["Our DFT code, r²SCAN+rVV10 single point with Bader charges (28 atoms, 140 k-points): 63 s on 16 vCPUs (AMD EPYC)."]}}